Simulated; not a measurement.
{"property": "wetting of a surface by a metal: the energies of its first pseudomorphic layers", "metal": "Pd", "substrate": "TiN(111), with a full layer of O in the places of the next N", "series": ["Whole layers on TiN(111), with a full layer of O in the places of the next N, by the metal", "Whole layers of Pd, by the substrate"], "slab": "The slab was cut from the bulk crystal, with 7 atomic layers, of which 4 are Ti. The lowest 3 are held at the bulk's places. A held layer of O covers its back. Its cell has 9 atoms. The full, ordered layer is an idealised ending.", "method": "Plane-wave PAW DFT, with a dipole correction, a 16×16 k-mesh and 0.15 eV of Gaussian smearing, from which the energies are extrapolated to none. r²SCAN+rVV10 (cutoff 570 eV) chose the structures. PBEsol (510 eV), rev-vdW-DF2 (510 eV) and RPBE (510 eV) relaxed those again wherever they give a value, with no wider search. All are on r²SCAN+rVV10's lattice. In the DFT code each final energy had a search for lower electronic states with collinear spins, which doesn't try every magnetic order. There is no spin–orbit, zero-point or thermal term, and no vibrations were calculated. The free atom is in each method's lowest state, which needn't be the real atom's.", "search": "Each layer has one atom in the face's smallest cell. It was relaxed from several symmetric places on each of the lowest stacks so far. Each method then relaxed the best again from a shifted start with no symmetry, while the other places may be saddles. The face's smallest cell allows nothing with a longer period, such as a slightly denser or looser layer, a dislocation, a ripple, or an alloy or antiferromagnetic order within a layer, any of which could lie lower. The clean face is unreconstructed too, which favours wetting where the real one reconstructs.", "definitions": "A layer's energy is the best stack's with it less the best without it, for each atom, over the unstrained bulk metal. If the first is negative, a whole layer is lower than large islands on this bare surface, so the metal wets it in equilibrium. If it's positive, this pseudomorphic layer alone doesn't wet.", "known_errors": "This method missed our own mark against measurements. In r²SCAN+rVV10 the first layer's sign gave the observed growth in 29 of 35 pairs, and wrongly said 'wets' in 1 and 'does not wet' in 5, while guessing that metals alone are wetted gets 29. Most of the latter misses are cobalt's. Real growth needn't be in equilibrium, and no nitride or carbide was among those pairs. On twelve of their own faces, metals' layers, which should be zero, were within 0.04 eV of it (about 1% of their cohesive energies). The smallest cell can hold a layer that isn't stable. ", "doubts": ["Bulk Pd is magnetic in r²SCAN+rVV10 and RPBE, which the real metal isn't."], "layers'_energies_over_the_bulk_metal_eV": {"layer 1": {"r²SCAN+rVV10": 1.46, "PBEsol": 1.57, "rev-vdW-DF2": 1.38, "RPBE": 1.27}, "layer 2": {"r²SCAN+rVV10": 0.05, "PBEsol": 0.05, "rev-vdW-DF2": 0.02, "RPBE": -0.06}, "layer 3": {"r²SCAN+rVV10": 0.05, "PBEsol": 0.08, "rev-vdW-DF2": 0.05, "RPBE": 0.02}}, "agreement_on_the_sign": {"layer 1": "all 4 methods agree", "layer 2": "the methods disagree", "layer 3": "too close to tell, as a value is within 0.04 eV of zero"}, "first_layer's_change_of_the_surface_energy_J_per_m2": {"r²SCAN+rVV10": 3.03, "PBEsol": 3.26, "rev-vdW-DF2": 2.86, "RPBE": 2.62}, "first_layer's_binding_against_free_atoms_eV": {"r²SCAN+rVV10": 2.98, "PBEsol": 2.87, "rev-vdW-DF2": 2.65, "RPBE": 1.83}, "free_atom's_unpaired_electrons": {"r²SCAN+rVV10": 0.0, "PBEsol": 0.0, "rev-vdW-DF2": 0.0, "RPBE": 0.0}, "bulk_metal_cohesive_energy_eV": {"r²SCAN+rVV10": 4.44, "PBEsol": 4.44, "rev-vdW-DF2": 4.02, "RPBE": 3.09}, "in_r²SCAN+rVV10": {"surface_cell_ang": [[2.587, -1.494], [0.0, 2.987]], "bulk_metal": "fcc, with a = 3.890 Å", "principal_strains_of_the_layers_percent": {"against its own fcc (111)": [8.6, 8.6]}, "clean_slab": {"work_function_eV": 5.64}, "with 1 layer": {"neighbours_beneath_from_the_first_layer_up": ["1 O at 2.12 Å, and straight above O at a depth of 2.12 Å"], "top_layer's_other_places_over_this_one_eV": {"3 O at 2.68 Å and 1 Ti at 2.99 Å, and straight above Ti at a depth of 2.99 Å": 0.25}, "bader_charges_from_the_first_layer_up_e": [0.15], "Hirshfeld_moments_from_the_first_layer_up_muB": [0.58], "top_layer's_d_band_centre_within_-10_to_8_eV_of_the_Fermi_level_eV": -1.66, "work_function_eV": 4.87, "atoms_ang": ["O 0.000 0.000 2.000", "Ti 1.725 0.000 2.950", "N 0.862 1.494 4.170", "Ti 0.000 0.000 5.389", "N 1.725 0.000 6.612", "Ti 0.862 1.494 7.831", "N 0.000 0.000 9.055", "Ti 1.724 0.000 10.260", "O 0.862 1.494 11.285", "Pd 3.449 -2.987 13.409"]}, "with 2 layers": {"neighbours_beneath_from_the_first_layer_up": ["1 O at 2.18 Å, and straight above O at a depth of 2.18 Å", "3 Pd at 2.69 Å, and straight above N at a depth of 6.47 Å"], "bader_charges_from_the_first_layer_up_e": [0.17, -0.02], "Hirshfeld_moments_from_the_first_layer_up_muB": [0.51, 0.44], "top_layer's_d_band_centre_within_-10_to_8_eV_of_the_Fermi_level_eV": -1.63, "work_function_eV": 5.22, "atoms_ang": ["O 0.000 0.000 2.000", "Ti 1.725 0.000 2.950", "N 0.862 1.494 4.170", "Ti 0.000 0.000 5.389", "N 1.725 0.000 6.609", "Ti 0.862 1.494 7.825", "N 0.000 0.000 9.057", "Ti 1.725 0.000 10.260", "O 0.862 1.494 11.273", "Pd 3.450 -2.987 13.454", "Pd 5.175 -5.974 15.523"]}, "with 3 layers": {"neighbours_beneath_from_the_first_layer_up": ["1 O at 2.18 Å, and straight above O at a depth of 2.18 Å", "3 Pd at 2.69 Å, and straight above N at a depth of 6.46 Å", "3 Pd at 2.67 Å, and straight above Ti at a depth of 7.30 Å"], "bader_charges_from_the_first_layer_up_e": [0.12, 0.08, -0.05], "Hirshfeld_moments_from_the_first_layer_up_muB": [0.45, 0.52, 0.45], "top_layer's_d_band_centre_within_-10_to_8_eV_of_the_Fermi_level_eV": -1.67, "work_function_eV": 4.89, "atoms_ang": ["O 0.000 0.000 2.000", "Ti 1.725 0.000 2.950", "N 0.862 1.494 4.170", "Ti 0.000 0.000 5.389", "N 1.724 0.000 6.611", "Ti 0.862 1.494 7.827", "N -0.001 0.000 9.056", "Ti 1.724 0.000 10.260", "O 0.861 1.494 11.276", "Pd 3.445 -2.986 13.456", "Pd 5.169 -5.973 15.519", "Pd 6.894 -8.960 17.558"]}}, "run_times": ["r²SCAN+rVV10 relaxation of a clean slab (9 atoms): 68 s on 16 vCPUs (AMD EPYC).", "r²SCAN+rVV10 relaxation of whole layers, with the search for lower states, in the DFT code, 16 runs (10 to 12 atoms): 134 to 1,085 s each on 8 vCPUs (AMD EPYC).", "r²SCAN+rVV10 relaxation of whole layers from a shifted start, with no symmetry, in the DFT code, 3 runs (10 to 12 atoms): 157 to 187 s each on 8 vCPUs (AMD EPYC).", "PBEsol relaxation of a clean slab (9 atoms): 6 s on 16 vCPUs (AMD EPYC).", "PBEsol relaxation of whole layers, with the search for lower states, in the DFT code, 3 runs (10 to 12 atoms): 123 to 274 s each on 8 vCPUs (AMD EPYC).", "PBEsol relaxation of whole layers from a shifted start, with no symmetry, in the DFT code, 3 runs (10 to 12 atoms): 45 to 147 s each on 8 vCPUs (AMD EPYC, Intel Xeon).", "rev-vdW-DF2 relaxation of a clean slab (9 atoms): 8 s on 16 vCPUs (AMD EPYC).", "rev-vdW-DF2 relaxation of whole layers, with the search for lower states, in the DFT code, 3 runs (10 to 12 atoms): 177 to 298 s each on 8 vCPUs (AMD EPYC).", "rev-vdW-DF2 relaxation of whole layers from a shifted start, with no symmetry, in the DFT code, 3 runs (10 to 12 atoms): 53 to 133 s each on 8 vCPUs (AMD EPYC).", "RPBE relaxation of a clean slab (9 atoms): 7 s on 16 vCPUs (AMD EPYC).", "RPBE relaxation of whole layers, with the search for lower states, in the DFT code, 3 runs (10 to 12 atoms): 129 to 289 s each on 8 vCPUs (AMD EPYC).", "RPBE relaxation of whole layers from a shifted start, with no symmetry, in the DFT code, 3 runs (10 to 12 atoms): 100 to 145 s each on 8 vCPUs (AMD EPYC).", "r²SCAN+rVV10 single point of a clean slab, with the search for lower states, in the DFT code (9 atoms): 57 s on 16 vCPUs (AMD EPYC).", "r²SCAN+rVV10 states of a free atom in the DFT code (1 atoms): 141 s on 8 vCPUs (AMD EPYC).", "r²SCAN+rVV10 relaxation of a bulk metal in the DFT code (1 atoms): 12 s on 8 vCPUs (AMD EPYC).", "PBEsol single point of a clean slab, with the search for lower states, in the DFT code (9 atoms): 28 s on 16 vCPUs (AMD EPYC).", "PBEsol states of a free atom in the DFT code (1 atoms): 21 s on 8 vCPUs (AMD EPYC).", "PBEsol relaxation of a bulk metal in the DFT code (1 atoms): 9 s on 8 vCPUs (AMD EPYC).", "rev-vdW-DF2 single point of a clean slab, with the search for lower states, in the DFT code (9 atoms): 32 s on 16 vCPUs (AMD EPYC).", "rev-vdW-DF2 states of a free atom in the DFT code (1 atoms): 38 s on 8 vCPUs (AMD EPYC).", "rev-vdW-DF2 relaxation of a bulk metal in the DFT code (1 atoms): 10 s on 8 vCPUs (AMD EPYC).", "RPBE single point of a clean slab, with the search for lower states, in the DFT code (9 atoms): 29 s on 16 vCPUs (AMD EPYC).", "RPBE states of a free atom in the DFT code (1 atoms): 17 s on 8 vCPUs (AMD EPYC).", "RPBE relaxation of a bulk metal in the DFT code (1 atoms): 14 s on 8 vCPUs (AMD EPYC)."]}